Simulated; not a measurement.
{"capacitor": "A film of polar (Pca2₁) HfO₂ (001), 8 cation planes thick, at the polar bulk's lattice, between NiO₂-ended LaNiO₃(001) electrodes", "model": "It's a periodic stack at 0 K, which starts as one domain with abrupt, coherent interfaces, though the search may move their outermost anions. One slab of the electrode joins the film's top to the next image's bottom, which shorts the capacitor. The cell's area is 26.2 Å², each plane has 2 of the film's cations, and the electrodes are strained onto it. Unless a change is named, the film starts stoichiometric, with each face ending in half of a plane of O, one for each outermost cation. Polarisation is counted from the cubic fluorite's, with every O kept between its two planes of cations.", "method": "Plane-wave PAW DFT in VASP 6.6.1 at 520 eV, with 6 irreducible k-points, Gaussian smearing of 0.15 eV and no spin. For each face the learned potential PET-MAD proposed structures, from a basin-hopping search of the registry and the outermost atoms' places, at one orientation of the electrode. Where it found several low ones, they were ranked by three DFT steps each, in a film of 6 cation planes whose middle was held as in the bulk. The whole stack's atoms and its third cell vector were then relaxed in r²SCAN+rVV10, with PET-MAD proposing the steps. Every other method is a single point on that structure. A barrier is the distance from the Fermi level to the film's band edge, extrapolated to its outermost cations along the straight line of the electrostatic potential at its middle's atoms, whose slope is the field. In a polar (001) fluorite that line is fitted with a tail from each face, which falls to 31% a plane, so its field is the one that the middle would have without the faces' distortions. r²SCAN+rVV10's edges are those of a crystal that repeats the film's middle, on a Γ-centred mesh and without spin–orbit coupling. Each other method's edges are those, moved by its difference from r²SCAN+rVV10 in the bulk. r²SCAN+rVV10, PBEsol, LDA and RPBE, whose gaps are too small, are each self-consistent in the whole stack. The values with HSE06's edges keep r²SCAN+rVV10's potential and Fermi level in the stack. Here HSE06 is also self-consistent in the whole stack, electrode included, on a coarser mesh of 2 irreducible k-points. Its difference from r²SCAN+rVV10 on that mesh is added to r²SCAN+rVV10's values on the usual one. A hybrid isn't reliable in metals, so neither HSE06 value is a reference for the other. As a second code, Quantum ESPRESSO 7.5 repeats PBEsol on the same structure and k-points, with PseudoDojo's norm-conserving pseudopotentials at 84 Ry.", "known_errors": "These ideal interfaces miss our marks against measured ones, which are rough, oxidised and full of defects. Our 52 barriers with HSE06's edges are a mean of 0.6 eV (28%) off, counting three that we couldn't calculate as wholly wrong, and their changes between electrodes 0.47 eV (94%), with 71% of signs right. In GaN the Fermi level always came out too near the valence band, by up to 1.2 eV. In our own tests, HSE06 in the whole stack differed from its edges alone by a mean of 0.15 eV, and by up to 0.7 (25%). An electrode twice as thick moved two stacks' barriers by up to 0.07 eV (3%), and Quantum ESPRESSO matched VASP's PBEsol barriers to a mean of 0.01 eV (under 1%). Faces of nearly the same energy can have very different barriers, and the search can miss a lower one. Between HfO₂, Hf₀.₅Zr₀.₅O₂ and ZrO₂ on one electrode, beyond the usual shift between those films, 30% of the barriers differed by over 0.25 eV (14% of their mean), and the worst by 2.5 eV, which can reverse the change on switching. So such a difference may come from the face that was found, and not from the film or electrode.", "numerical_checks": "The relaxation took 5 DFT points, and left a largest force of 0.031 eV/Å. With the faces' tails fitted, r²SCAN+rVV10's voltage across the film, as the top's barrier less the bottom's, is -0.18 V, where a plain line gives -0.37. A single point with spin ended with moments of up to 0.91 µB, on Ni, and an energy 0.967 eV a cell lower. A finer k-mesh moves PBEsol's barriers by up to 0.029 eV (0.7% of its gap), and the voltage across the film from -0.027 to 0.017 V (by 164%). Spin moves r²SCAN+rVV10's barriers by up to 0.067 eV (1.4% of its gap), and the voltage across the film from -0.181 to -0.110 V (by 39%).", "doubts": ["The electrode is strained by up to 6.6%.", "Some of these results are doubtful; see the notes after them."], "the_film's_bulk": {"lattice": "stress-free", "atoms_in_its_cell": 12, "that_cell's_r²SCAN+rVV10_edges_A": [5.221, 5.012, 5.035], "angles_deg": [90.0, 90.0, 90.0], "gaps_eV": {"r²SCAN+rVV10": 4.95, "PBEsol": 4.36, "LDA": 4.28, "RPBE": 4.54, "TASK": 5.82, "HSE06": 6.12}, "the_polar_phase's_r²SCAN+rVV10_polarisation_across_the_film_uC_per_cm2": 54.8, "its_PBEsol_optical_permittivity": 5.0}, "the_electrodes": {"crystal": "cubic perovskite LaNiO₃", "face": "NiO₂-ended LaNiO₃(001)", "r²SCAN+rVV10_bulk_a_b_c_A": [3.795, 3.795, 3.795], "principal_strains_to_fit_the_film_percent": [-2.7, -6.6], "atomic_planes": 7, "atoms_in_its_first_plane": {"O": 4, "Ni": 2}}, "outcome_polarised_upwards": "It stays polar, with 97% of the bulk's polarisation across its middle.", "barriers_at_the_bottom_and_top_eV": {"HSE06's edges on r²SCAN+rVV10's line-up": {"for_electrons": [5.27, 5.09], "for_holes": [0.85, 1.03]}, "r²SCAN+rVV10": {"for_electrons": [4.85, 4.67], "for_holes": [0.1, 0.28]}, "PBEsol": {"for_electrons": [4.21, 4.19], "for_holes": [0.15, 0.18]}, "LDA": {"for_electrons": [4.12, 4.12], "for_holes": [0.16, 0.16]}, "RPBE": {"for_electrons": [4.4, 4.35], "for_holes": [0.14, 0.2]}, "HSE06 in the whole stack": {"for_electrons": [5.55, 5.29], "for_holes": [0.57, 0.83]}, "PBEsol in Quantum ESPRESSO": {"for_electrons": [4.24, 4.23], "for_holes": [0.15, 0.17]}}, "upward_field_in_the_film_MV_per_cm": {"r²SCAN+rVV10": -1.0, "PBEsol": -0.2, "LDA": 0.0, "RPBE": -0.3, "HSE06 in the whole stack": -1.5, "PBEsol in Quantum ESPRESSO": -0.1}, "barriers_on_the_coarser_mesh_eV": {"r²SCAN+rVV10": {"for_electrons": [4.89, 4.61], "for_holes": [0.06, 0.34]}, "HSE06": {"for_electrons": [5.59, 5.23], "for_holes": [0.53, 0.89]}}, "notes_on_the_results": {"doubts": ["In this stack, the bottom electrode's plane 1, counted from the film, rearranged, with atoms 0.5 Å (rms) from its crystal's sites.", "In this stack, the top electrode's plane 1, counted from the film, rearranged, with atoms 0.5 Å (rms) from its crystal's sites.", "In this stack, spin moves r²SCAN+rVV10's barriers by up to 0.067 eV (1.4% of its gap), and the voltage across the film from -0.181 to -0.110 V (by 39%).", "In this stack, in r²SCAN+rVV10 a band edge at a face is within 0.3 eV of the Fermi level or past it, so carriers may spill into the film and screen it more than they would with the true gap."]}, "run_times": ["search for an interface's structure with the learned potential PET-MAD, 2 runs (60 atoms): 515 to 602 s each on 32 vCPUs (AMD EPYC).", "first relaxation of a capacitor with the learned potential PET-MAD, 5 runs (72 to 84 atoms): 15 to 20 s each on 8 vCPUs (AMD EPYC, Intel Xeon).", "PBEsol single points of a capacitor, and of a crystal that repeats its film's middle, in Quantum ESPRESSO (84 atoms): 1,684 s on 32 vCPUs (Intel Xeon)."]}